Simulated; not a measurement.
{"series": "Local modes of F_O–N_O in bixbyite Sc₂O₃, by charge", "what_changes": "the charge", "about": "These values are gathered from the members' own records, and the series may have further members that aren't given here. A pair of members is compared in the methods that have both. The methods disagree on it if two put it in opposite orders, each by more than any stated margin, and it's otherwise too close to tell if one is within that margin. Signs are counted likewise. A percentage is null where the mean size is within the margin. Agreement between methods doesn't show that they're right.", "quantities": [{"quantity": "the harmonic wavenumber of the highest local vibrational mode of the defect's light atoms and their neighbours, in cm⁻¹", "methods_and_checks": ["Plane-wave PAW DFT in VASP, by finite displacements, in cells of 64 to 224 sites. Each method relaxes the defect itself, on one fixed lattice. A mode counts as local only outside the host's phonon bands, so a defect with none may still vibrate faster than one whose mode lies in a gap between them. Another method's value is for the mode that is highest in r²SCAN, though it may not be that method's own highest. It's r²SCAN's value times their ratio, which may be from a smaller cell or fewer k-points. A small v is a vacancy. For modes of heavier atoms, r²SCAN passed a check against 45 measured lines in semiconductors, with none in an oxide. It found no mode for one. Its harmonic values of the rest were 2.0% off on average and 9% at worst, and its changes between defects in one host were 8% off, with the right sign in 269 of the 270 that were over 3%. HSE06 was about 2% off, and PBEsol and RPBE 3 to 4% too low."], "members": [{"member": "-1", "note": "In r²SCAN it lies 5% above the host's phonon bands, but so near them that the longest longitudinal optical waves, which the cell lacks, may reach it. The light atom with the largest share is N (59%), which is nearest to Sc at 2.02 Å and Sc at 2.08 Å.", "r²SCAN": 737.0, "HSE06": 741.0, "PBEsol": 710.0, "RPBE": 729.0}, {"member": "0", "note": "In r²SCAN it lies 5% above the host's phonon bands, but so near them that the longest longitudinal optical waves, which the cell lacks, may reach it. The light atom with the largest share is N (57%), which is nearest to Sc at 2.03 Å and Sc at 2.08 Å.", "r²SCAN": 736.0, "HSE06": 741.0, "PBEsol": 710.0, "RPBE": 728.0}], "agreement": {"margin": 10.0, "all methods": {"on_each_member's_sign": {"agree": 2, "disagree": 0}, "on_each_pair's_order": {"agree": 0, "disagree": 0, "too_close_to_tell": 1}}, "HSE06 against r²SCAN": {"on_each_member's_sign": {"agree": 2, "disagree": 0}, "on_each_pair's_order": {"agree": 0, "disagree": 0, "too_close_to_tell": 1}, "mean_difference": 4.5, "mean_absolute_difference_as_percent_of_the_mean_size": 0.6, "mean_absolute_difference_in_changes_between_members_as_percent_of_their_mean_size": null}, "PBEsol against r²SCAN": {"on_each_member's_sign": {"agree": 2, "disagree": 0}, "on_each_pair's_order": {"agree": 0, "disagree": 0, "too_close_to_tell": 1}, "mean_difference": -26.5, "mean_absolute_difference_as_percent_of_the_mean_size": 3.6, "mean_absolute_difference_in_changes_between_members_as_percent_of_their_mean_size": null}, "RPBE against r²SCAN": {"on_each_member's_sign": {"agree": 2, "disagree": 0}, "on_each_pair's_order": {"agree": 0, "disagree": 0, "too_close_to_tell": 1}, "mean_difference": -8.0, "mean_absolute_difference_as_percent_of_the_mean_size": 1.1, "mean_absolute_difference_in_changes_between_members_as_percent_of_their_mean_size": null}}}]}